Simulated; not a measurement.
{"series": "Adsorption of HCl on β-Si₃N₄(0001), beyond DFT", "what_changes": "how the surface is ended", "about": "These values are gathered from the members' own records, and the series may have further members that aren't given here. A pair of members is compared in the methods that have both. The methods disagree on it if two put it in opposite orders, each by more than any stated margin, and it's otherwise too close to tell if one is within that margin. Signs are counted likewise. A percentage is null where the mean size is within the margin. Agreement between methods doesn't show that they're right.", "quantities": [{"quantity": "adsorption energy, in eV", "methods_and_checks": ["Plane-wave PAW DFT, with one adsorbate in a periodic slab's cell. A learned potential proposed the poses, r²SCAN+rVV10 relaxed the best, and the other functionals took its lowest structure, which they relaxed again on metals and left as it was elsewhere, so another form may be lower in them. Each value is for the lowest structure found in which the adsorbate stays whole, counted from the clean slab and the free adsorbate, and is negative for binding. A member that reacted in every start, or in effect in its lowest structure, is missing. Reactions weren't searched for and no barrier was calculated, so a member with no remark on a lower product may be only metastable too. Members can also differ in their cell, as each one's coverage shows, and unlike surfaces in their slab's thickness and in how fully they're ended. The methods beyond DFT are single points on r²SCAN+rVV10's structures. The RPA takes the whole slab and PBEsol's orbitals, and rSE adds renormalised single excitations. A CCSD(T)-corrected value is RPA+rSE's on the slab, or failing that r²SCAN+rVV10's, plus CCSD(T)'s difference from it on a capped cluster."], "members": [{"member": "bare β-Si₃N₄(0001)", "note": "0.7 per nm²; Cl bonded to the surface's Si at 2.35 Å; counted from a metastable form of the clean slab; the search also met a lower product of a reaction, at -3.63 eV in r²SCAN+rVV10; in r²SCAN+rVV10 its class is unchecked against measurements; in CCSD(T) its class is unchecked against measurements", "CCSD(T)-corrected": -0.69, "RPA+rSE": -0.67, "RPA": -0.57, "r²SCAN+rVV10": -0.77, "rev-vdW-DF2": -0.67, "RPBE-D3": -0.57, "HSE06-D3": -0.79, "ωB97M-V": -0.74}, {"member": "β-Si₃N₄(0001) with 6.0 Cl and 6.0 NH per nm²", "note": "0.7 per nm²; hydrogen-bonded; in r²SCAN+rVV10 its class is unchecked against measurements; in CCSD(T) its class is unchecked against measurements", "CCSD(T)-corrected": -0.15, "RPA+rSE": -0.15, "RPA": -0.11, "r²SCAN+rVV10": -0.16, "rev-vdW-DF2": -0.15, "RPBE-D3": -0.17, "HSE06-D3": -0.18, "ωB97M-V": -0.16}, {"member": "β-Si₃N₄(0001) with 6.0 F and 6.0 NH per nm²", "note": "0.7 per nm²; hydrogen-bonded; in r²SCAN+rVV10 its class is unchecked against measurements; in CCSD(T) its class is unchecked against measurements", "CCSD(T)-corrected": -0.23, "RPA+rSE": -0.24, "RPA": -0.17, "r²SCAN+rVV10": -0.26, "rev-vdW-DF2": -0.22, "RPBE-D3": -0.23, "HSE06-D3": -0.28, "ωB97M-V": -0.25}, {"member": "β-Si₃N₄(0001) with 6.0 Si–H and 6.0 NH per nm²", "note": "0.7 per nm²; hydrogen-bonded; in r²SCAN+rVV10 its class is unchecked against measurements; in CCSD(T) its class is unchecked against measurements", "CCSD(T)-corrected": -0.26, "RPA+rSE": -0.27, "RPA": -0.2, "r²SCAN+rVV10": -0.34, "rev-vdW-DF2": -0.33, "RPBE-D3": -0.35, "HSE06-D3": -0.36, "ωB97M-V": -0.27}, {"member": "β-Si₃N₄(0001) with 6.0 NH₂ and 6.0 NH per nm²", "note": "0.7 per nm²; no bond to the surface; the search also met a lower product of a reaction, at -1.07 eV in r²SCAN+rVV10; in r²SCAN+rVV10 its class is unchecked against measurements; in CCSD(T) its class is unchecked against measurements", "CCSD(T)-corrected": -0.13, "RPA+rSE": -0.13, "RPA": -0.09, "r²SCAN+rVV10": -0.14, "rev-vdW-DF2": -0.13, "RPBE-D3": -0.15, "HSE06-D3": -0.16, "ωB97M-V": -0.14}, {"member": "β-Si₃N₄(0001) with 6.0 OH and 6.0 NH per nm²", "note": "0.7 per nm²; hydrogen-bonded; counted from a metastable form of the clean slab; in r²SCAN+rVV10 its class is unchecked against measurements; in CCSD(T) its class is unchecked against measurements", "CCSD(T)-corrected": -0.25, "RPA+rSE": -0.26, "RPA": -0.19, "r²SCAN+rVV10": -0.36, "rev-vdW-DF2": -0.33, "RPBE-D3": -0.29, "HSE06-D3": -0.36, "ωB97M-V": -0.28}], "agreement": {"margin": 0.05, "all methods": {"on_each_member's_sign": {"agree": 6, "disagree": 0}, "on_each_pair's_order": {"agree": 11, "disagree": 0, "too_close_to_tell": 4}}, "RPA+rSE against CCSD(T)-corrected": {"on_each_member's_sign": {"agree": 6, "disagree": 0}, "on_each_pair's_order": {"agree": 11, "disagree": 0, "too_close_to_tell": 4}, "mean_difference": -0.00167, "mean_absolute_difference_as_percent_of_the_mean_size": 2.9, "mean_absolute_difference_in_changes_between_members_as_percent_of_their_mean_size": 6.0}, "RPA against CCSD(T)-corrected": {"on_each_member's_sign": {"agree": 6, "disagree": 0}, "on_each_pair's_order": {"agree": 11, "disagree": 0, "too_close_to_tell": 4}, "mean_difference": 0.0633, "mean_absolute_difference_as_percent_of_the_mean_size": 22.2, "mean_absolute_difference_in_changes_between_members_as_percent_of_their_mean_size": 14.6}, "r²SCAN+rVV10 against CCSD(T)-corrected": {"on_each_member's_sign": {"agree": 6, "disagree": 0}, "on_each_pair's_order": {"agree": 11, "disagree": 0, "too_close_to_tell": 4}, "mean_difference": -0.0533, "mean_absolute_difference_as_percent_of_the_mean_size": 18.7, "mean_absolute_difference_in_changes_between_members_as_percent_of_their_mean_size": 24.1}, "rev-vdW-DF2 against CCSD(T)-corrected": {"on_each_member's_sign": {"agree": 6, "disagree": 0}, "on_each_pair's_order": {"agree": 11, "disagree": 0, "too_close_to_tell": 4}, "mean_difference": -0.02, "mean_absolute_difference_as_percent_of_the_mean_size": 10.5, "mean_absolute_difference_in_changes_between_members_as_percent_of_their_mean_size": 23.5}, "RPBE-D3 against CCSD(T)-corrected": {"on_each_member's_sign": {"agree": 6, "disagree": 0}, "on_each_pair's_order": {"agree": 11, "disagree": 0, "too_close_to_tell": 4}, "mean_difference": -0.00833, "mean_absolute_difference_as_percent_of_the_mean_size": 17.0, "mean_absolute_difference_in_changes_between_members_as_percent_of_their_mean_size": 37.1}, "HSE06-D3 against CCSD(T)-corrected": {"on_each_member's_sign": {"agree": 6, "disagree": 0}, "on_each_pair's_order": {"agree": 11, "disagree": 0, "too_close_to_tell": 4}, "mean_difference": -0.07, "mean_absolute_difference_as_percent_of_the_mean_size": 24.6, "mean_absolute_difference_in_changes_between_members_as_percent_of_their_mean_size": 21.0}, "ωB97M-V against CCSD(T)-corrected": {"on_each_member's_sign": {"agree": 6, "disagree": 0}, "on_each_pair's_order": {"agree": 11, "disagree": 0, "too_close_to_tell": 4}, "mean_difference": -0.0217, "mean_absolute_difference_as_percent_of_the_mean_size": 7.6, "mean_absolute_difference_in_changes_between_members_as_percent_of_their_mean_size": 8.6}}}]}